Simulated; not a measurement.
{"property": "binding of a point defect to a dislocation", "host": "Ag", "host_structure": "fcc", "dislocation": "1/2⟨110⟩ edge dislocation", "burgers_vector": "1/2⟨110⟩, 2.87 Å long", "line": "⟨112⟩", "glide_plane": "{111}", "defect": "Au in place of Ag", "series": ["Substitutes for Ag, and its vacancy, at the 1/2⟨110⟩ edge dislocation in Ag, by defect", "Au in place of Ag at the dislocations of Ag, by dislocation", "Substitutional Au at the 1/2⟨110⟩ edge dislocation in fcc elements, by host"], "definition": "The defect's energy in the perfect crystal less that at its best place found at the core, each over the same cell without it, so that a positive value means attraction. The defect is defined by the atoms added and removed, and may take any shape.", "cell": "A periodic cell of 744 atoms, 9.9 Å long along the line, has two straight dislocations of opposite sign. Each lies 25 Å from the nearest other, and the cell was strained to cancel its mean normal stresses across the line, which leaves shear stresses of up to 0.5 GPa. Like dislocations repeat every 45 Å on a glide plane, which makes a split or spread core narrower than a lone one. One dislocation takes the defect.", "method": "Plane-wave PAW DFT in our DFT code, at 0 K, with no vibrations or spin–orbit coupling. Every run has a cutoff of 330 eV (the middle of its fade, and below the program's default for many elements), with our DFT code's larger frozen core for Ag, and Gaussian smearing of 0.25 eV. PBEsol relaxed the structures, at its own lattice. The values in r²SCAN and RPBE are single points on those, scaled to each one's own volume. Each supercell's energy follows our DFT code's search for lower electronic states, magnetic ones included. The reference is a perfect supercell of 288 atoms with the same length along the line. Forces are under 0.02 eV/Å, with the atoms over 11 Å across the line from the defect held, on a 1×1×2 k-mesh that is shifted by a quarter step. Half-shifted meshes of 2×2×6 and 3×3×6 in the two cells, run from the same moments with no new search, change PBEsol's binding by +0.00 eV, which is added to each method's value. They also decide between places within 0.08 eV.", "search": "At the core the learned potential PET-MAD made 39 relaxations, from unlike sites and from random leaps. DFT relaxed 6 structures: the lowest of those and some sites picked for their strain or bonding. The perfect crystal was searched likewise, with 1 in DFT.", "known_errors": "This kind of calculation narrowly missed its check against measurements. r²SCAN gave 9 of 13 bindings within a factor of 1.5 (median error 18%), while H in Al, N in Fe, O in Ta and Ag in Al were 36 to 70% too weak. Differences between like cases had 13 of 16 signs right, but a median error of 53%, where 50% was allowed. That covers only the hosts Al, Fe, Ni, Cu, Ag, Ta and W. In a test with embedded-atom potentials, this cell bound a vacancy 16% more strongly in Al and 26% more strongly in Cu than a cell over twice as wide. In 5 DFT repeats, a line at least half as long again changed the binding by 0.015 eV (3%) on average. In 11 random cases, a search twice as wide and from another seed changed none by over 0.03 eV (3%). On nine bindings in Al, Cu, Mo and W, eight of them in smaller cells, r²SCAN in VASP differed by 0.012 eV (2%) on average, and by at most 0.035 eV (9%). On 27 in Al, Nb and Ta it differed by 0.029 eV (4%) on average, and most for Fe, whose moments differed too: by 0.12 eV (14%) in Ta, and by 0.23 eV in Nb, where our DFT code found no binding. In 58 tests of r²SCAN, PBEsol and RPBE on small cells, these settings gave forces within 0.5% of those at 600 eV with the default cores.", "doubts": ["Some of these results are doubtful; see the notes after them."], "binding_energy_eV": {"PBEsol": 0.01, "r²SCAN": 0.02, "RPBE": 0.02}, "agreement": "At least one is within 0.03 eV of zero, so the sign is unsure. They span 0.01 eV, or 60% of their mean size.", "by_place": {"about": "PBEsol's binding at each unlike place that it relaxed, on the relaxations' mesh, plus the finer meshes' change of the best place's binding. So the other rows can be 0.1 eV off.", "columns": ["x from the core's middle (Å)", "y", "the clean site's volume (% over the crystal's)", "nearest atoms", "binding (eV)"], "rows": [[-5.4, -0.9, -2.0, "11 Ag at 2.73–2.90 Å", 0.01], [8.2, -0.8, -1.5, "12 Ag at 2.74–3.32 Å", 0.01], [0.0, 6.0, 2.6, "12 Ag at 2.83–3.01 Å", 0.01], [18.1, -0.4, 0.0, "12 Ag at 2.85–2.88 Å", 0.0, "between the dislocations"], [-5.5, -3.2, -2.1, "12 Ag at 2.78–2.91 Å", 0.0], [-6.1, 1.6, 5.7, "13 Ag at 2.79–3.39 Å", -0.02]]}, "structures_in_PBEsol": {"about": "Of the main states. Atoms are given in Å from the guest, with z along the line, and at the core y normal to {111}. The crystal's nearest neighbours are 2.87 Å apart. A Löwdin charge depends on its basis, and suits only a comparison of the two places.", "clean_core": {"atoms_unlike_the_crystal's_by_common_neighbour_analysis_in_4.96_ang_of_line": {"hcp": 12, "other": 9}}, "at_the_core": {"ang_from_the_core's_middle": 5.5, "side": "the extra half-plane's (compressed)", "clean_site's_Voronoi_volume_percent_over_the_crystal's": -2.0, "nearest_atoms": "11 Ag at 2.73–2.90 Å", "ang_off_its_site": 0.0, "host_atoms_that_moved_over_0.3_bonds": 0, "Lowdin_charge_e": 0.09, "moment_added_to_the_cell_muB": 0.0, "atoms": ["Au 0.00 0.00 0.00", "Ag 2.73 0.01 -0.14", "Ag -2.74 0.11 0.13", "Ag 1.36 0.00 2.41", "Ag -1.37 0.05 -2.41", "Ag -0.65 2.42 1.22", "Ag 0.90 2.39 -1.21", "Ag 1.31 -2.39 -0.84", "Ag -1.47 -2.33 -0.76", "Ag -1.36 0.04 2.55", "Ag 1.36 -0.01 -2.56", "Ag -0.08 -2.37 1.68", "Ag -2.19 2.48 -1.32", "Ag 2.45 2.38 1.32", "Ag 2.70 -2.39 1.61", "Ag -2.86 -2.26 1.76", "Ag -0.08 -2.37 -3.29"]}, "in_the_perfect_crystal": {"nearest_atoms": "12 Ag at 2.87 Å", "ang_off_its_site": 0.0, "host_atoms_that_moved_over_0.3_bonds": 0, "Lowdin_charge_e": 0.09, "moment_added_to_the_cell_muB": 0.0, "atoms": ["Au 0.00 0.00 0.00", "Ag 0.00 -2.34 1.65", "Ag 1.43 2.34 0.83", "Ag 0.00 2.34 -1.66", "Ag -2.87 0.00 0.00", "Ag 1.43 0.00 -2.48", "Ag -1.43 0.00 -2.48", "Ag -1.43 -2.34 -0.83", "Ag 1.43 0.00 2.48", "Ag -1.43 2.34 0.83", "Ag 2.87 0.00 0.00", "Ag -1.43 0.00 2.48", "Ag 1.43 -2.34 -0.83", "Ag 0.00 2.34 3.31", "Ag -2.87 -2.34 1.66", "Ag -2.87 2.34 -1.66", "Ag 2.87 -2.34 1.66", "Ag 0.00 -2.34 -3.32", "Ag 2.87 2.34 -1.66"]}}, "notes_on_the_results": {"doubts": ["The defect is hardly bound or is repelled, so the value is only that of the best place tried, 6 Å from the core's middle, and would tend to zero farther out."]}, "run_times": ["PBEsol relaxation of the host alone in the dipole's cell, with a search for lower electronic states, in our DFT code (744 atoms): 207 s on one H200.", "a search of a defect's sites and shapes, with the learned potential PET-MAD, 2 runs (288 to 744 atoms): 91 to 103 s each on 16 vCPUs (AMD EPYC, Intel Xeon).", "PBEsol relaxation of the defect in the dipole's cell, with a search for lower electronic states, in our DFT code, 6 runs (744 atoms): 210 to 217 s each on one H100.", "PBEsol single point of the host alone in the dipole's cell, on a finer mesh, in our DFT code (744 atoms): 96 s on one H200.", "PBEsol single point of the defect in the dipole's cell, on a finer mesh, in our DFT code, 3 runs (744 atoms): 224 to 233 s each on one H100.", "r²SCAN single point of the defect in the dipole's cell, with a search for lower electronic states, in our DFT code (744 atoms): 314 s on one H100.", "r²SCAN single point of the host alone in the dipole's cell, with a search for lower electronic states, in our DFT code (744 atoms): 300 s on one H100.", "RPBE single point of the defect in the dipole's cell, with a search for lower electronic states, in our DFT code (744 atoms): 205 s on one H100.", "RPBE single point of the host alone in the dipole's cell, with a search for lower electronic states, in our DFT code (744 atoms): 197 s on one H200.", "PBEsol relaxation of the host alone in the perfect supercell, with a search for lower electronic states, in our DFT code (288 atoms): 394 s on 32 vCPUs (AMD EPYC).", "PBEsol relaxation of the defect in the perfect supercell, with a search for lower electronic states, in our DFT code (288 atoms): 30 s on one H100.", "PBEsol single point of the host alone in the perfect supercell, on a finer mesh, in our DFT code (288 atoms): 27 s on one H200.", "PBEsol single point of the defect in the perfect supercell, on a finer mesh, in our DFT code (288 atoms): 31 s on one H100.", "r²SCAN single point of the defect in the perfect supercell, with a search for lower electronic states, in our DFT code (288 atoms): 43 s on one H100.", "r²SCAN single point of the host alone in the perfect supercell, with a search for lower electronic states, in our DFT code (288 atoms): 821 s on 32 vCPUs (AMD EPYC).", "RPBE single point of the defect in the perfect supercell, with a search for lower electronic states, in our DFT code (288 atoms): 28 s on one H100.", "RPBE single point of the host alone in the perfect supercell, with a search for lower electronic states, in our DFT code (288 atoms): 510 s on 32 vCPUs (AMD EPYC)."]}